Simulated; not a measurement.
{"property": "nucleation of a metal on a surface: a small cluster, flat against heaped", "metal": "Bi", "atoms": 4, "substrate": "bare rutile TiO₂(110)", "series": ["Bi clusters on bare rutile TiO₂(110), by the number of atoms", "Clusters of 4 atoms on bare rutile TiO₂(110), by the metal", "Clusters of 4 Bi atoms, by the substrate"], "slab": "The slab was cut from the bulk crystal, with 3 trilayers, of which the lowest is held. Its back has split water, which stands in for the crystal below. Its cell has 126 atoms. Binding on this face swings with the number of layers. The slab's highest filled level lies in its lower half, about 0.3 eV inside the upper half's gap.", "method": "Plane-wave PAW DFT, with a dipole correction, a 2×2 k-mesh and 0.03 eV of Gaussian smearing, from which the energies are extrapolated to none. r²SCAN+rVV10 (cutoff 570 eV) chose the structures. PBEsol (510 eV) and rev-vdW-DF2 (510 eV) relaxed those again wherever they give a value, with no wider search. All are on r²SCAN+rVV10's lattice. HSE06+D3(BJ) (510 eV) gives single points on r²SCAN+rVV10's structures. In the DFT code each final energy had a search for lower electronic states with collinear spins, which doesn't try every magnetic order. There is no spin–orbit, zero-point or thermal term, and no vibrations were calculated. The free atom is in each method's lowest state, which needn't be the real atom's.", "search": "The learned potentials PET-MAD-S v1.6.0 and PET-OMat-S v1.0.0 (with D3) and a third one relaxed 450 random, grown and altered starts, and any that split or came within 4.3 Å of its periodic image was dropped. r²SCAN+rVV10 at 450 eV on a 1×1 k-mesh shifted off Γ began to relax 17 of their low structures, and went on with 8, of which 2 had the full settings. A potential also chose some of the relaxations' steps, but every structure here ends on DFT's own forces (at most 0.06 eV/Å, or 0.08 in the other relaxed methods).", "definitions": "A cluster is heaped if an atom sits on top of others, or stands over 1.2 Å above one and clearly further from the slab, so an upright one counts. Any other is called flat, and can be tilted, puckered or even three-dimensional. Either may be a saddle. One under which a bond of the slab has parted counts apart, as reacted. Reactions, alloying and defects weren't searched for. But for their difference, the energies are of the lower of flat and heaped, and a positive binding is a gain.", "known_errors": "This method missed our own marks against measurements. In r²SCAN+rVV10, dimers' binding on metals had a median error of 47% (0.09 eV; always guessing the measured median gives 34%), too strong in 6 of 14, with the right sign in 10 of 11 changes over 0.1 eV. Lone atoms' binding, nearly all on metals, had a median error of 26% (0.53 eV; always guessing the measured median gives 15%), too strong in 21 of 26, with the right sign in 48 of 62 changes over 0.1 eV. Whether the flat cluster of six is the lower gave the observed wetting in 50 of 59 pairs, and wrongly said 'wets' in 9 and 'does not wet' in 0, while guessing that metals alone are wetted gets 50. No nitride, silica or passivated face was among these. A search of twice the effort from another seed, on 25 random pairs of this sort, ended over 0.1 eV lower for 8 of 129 structures and as much higher for 1 (by at most 1.2 eV, or 11% of that one's binding against free atoms). It found 6 forms that the first hadn't, and missed 3. With a denser mesh (and a metal one layer thicker) or a wider sheet, the binding per atom of 12 clusters of four against free atoms moved by at most 0.09 eV (2%). Heaped less flat moved by at most 0.11 eV (10% of its mean size), but for one case whose new search missed the lowest heap, by 2.0 eV.", "energies_eV": {"heaped less flat, for the whole cluster (positive if flat is lower)": {"r²SCAN+rVV10": -0.69, "PBEsol": -0.96, "rev-vdW-DF2": -0.77, "HSE06+D3(BJ)": -0.47}, "binding per atom, against lone adatoms": {"r²SCAN+rVV10": 1.27, "PBEsol": 1.49, "rev-vdW-DF2": 1.35, "HSE06+D3(BJ)": 1.28}, "binding of the last atom, against a lone adatom": {"r²SCAN+rVV10": 1.62, "PBEsol": 1.89, "rev-vdW-DF2": 1.62}, "binding per atom, against free atoms": {"r²SCAN+rVV10": 2.21, "PBEsol": 2.53, "rev-vdW-DF2": 2.46, "HSE06+D3(BJ)": 2.45}, "binding against two clusters, of 2 and 2 atoms": {"r²SCAN+rVV10": 2.17, "PBEsol": 2.48, "rev-vdW-DF2": 2.06, "HSE06+D3(BJ)": 2.12}}, "agreement_on_the_sign": {"heaped less flat, for the whole cluster (positive if flat is lower)": "all 4 methods agree", "binding per atom, against lone adatoms": "all 4 methods agree"}, "structures_in_r²SCAN+rVV10": {"surface_cell_ang": [[10.97, 0.0], [3.31, 10.46]], "flat": {"shape": "planar", "raised_atoms": 0, "distances_between_neighbours_ang": [2.99, 3.0, 3.01, 3.07], "each_atom's_nearest_in_the_slab_ang": ["Ti 2.95, O 3.38", "Ti 2.95, O 3.38", "O 2.18", "O 2.18"], "heights_over_the_clean_slab's_highest_atom_but_H_ang": [1.76, 1.75, 2.11, 2.1], "largest_move_of_a_slab_atom_but_H_ang": 0.26, "bader_charge_e": 0.78, "atoms'_Hirshfeld_moments_muB": [0.0, 0.0, 0.0, 0.0], "moment_of_the_cell_muB": 0.0, "highest_filled_and_lowest_empty_level_on_the_mesh_from_the_vacuum_eV": [-4.67, -4.37], "binding_within_the_cluster_lifted_off_and_frozen_eV": 6.08, "binding_of_that_frozen_cluster_to_the_slab_eV": 2.09, "distance_to_its_periodic_image_ang": 6.8, "atoms_from_its_middle_ang": ["Bi -0.33 -2.09 -0.17", "Bi 2.09 -0.31 -0.18", "Bi 0.36 2.11 0.18", "Bi -2.12 0.29 0.17"], "nearest_slab_atoms_ang": ["O -2.40 0.79 -1.93", "O -0.04 2.52 -1.93", "Ti -0.51 -1.83 -3.10", "Ti 1.89 -0.07 -3.11", "O 1.40 -4.40 -1.93", "O 3.78 -2.66 -1.93"]}, "heaped": {"shape": "three-dimensional", "raised_atoms": 1, "distances_between_neighbours_ang": [2.95, 2.96, 3.01, 3.01, 3.02, 3.02], "each_atom's_nearest_in_the_slab_ang": ["O 3.16, O 3.18, O 3.31", "O 3.06", "O 5.80", "O 3.07"], "heights_over_the_clean_slab's_highest_atom_but_H_ang": [2.14, 2.28, 4.65, 2.26], "largest_move_of_a_slab_atom_but_H_ang": 0.06, "bader_charge_e": 0.27, "atoms'_Hirshfeld_moments_muB": [0.0, 0.0, 0.0, 0.0], "moment_of_the_cell_muB": 0.0, "highest_filled_and_lowest_empty_level_on_the_mesh_from_the_vacuum_eV": [-5.2, -4.92], "binding_within_the_cluster_lifted_off_and_frozen_eV": 7.81, "binding_of_that_frozen_cluster_to_the_slab_eV": 1.04, "distance_to_its_periodic_image_ang": 8.3, "atoms_from_its_middle_ang": ["Bi 1.03 -1.35 -0.69", "Bi 0.63 1.63 -0.55", "Bi 0.08 -0.13 1.82", "Bi -1.74 -0.14 -0.57"], "nearest_slab_atoms_ang": ["O -0.53 3.30 -2.85", "O -2.91 1.56 -2.85", "O 0.94 -3.67 -2.85", "O 3.30 -1.94 -2.85", "O 0.93 -1.18 -4.00"]}}, "states_in_HSE06+D3(BJ)": {"flat": {"moment_of_the_cell_muB": 0.0, "highest_filled_and_lowest_empty_level_on_the_mesh_from_the_vacuum_eV": [-4.9, -3.99]}, "heaped": {"moment_of_the_cell_muB": 0.0, "highest_filled_and_lowest_empty_level_on_the_mesh_from_the_vacuum_eV": [-5.39, -4.59]}, "clean slab": {"band_edges_from_the_vacuum_on_a_2x2_mesh_through_Gamma_eV": [-8.27, -4.88]}, "D3's_part_of_heaped_less_flat_which_can_jump_with_coordination_eV": 0.58}, "lone_adatom": {"binding_against_the_free_atom_eV": {"r²SCAN+rVV10": 0.94, "PBEsol": 1.04, "rev-vdW-DF2": 1.11, "HSE06+D3(BJ)": 1.17}, "in_r²SCAN+rVV10": {"each_atom's_nearest_in_the_slab_ang": ["O 2.19"], "heights_over_the_clean_slab's_highest_atom_but_H_ang": [1.4], "largest_move_of_a_slab_atom_but_H_ang": 0.22, "bader_charge_e": 0.45, "atoms'_Hirshfeld_moments_muB": [1.0], "moment_of_the_cell_muB": 1.0, "highest_filled_and_lowest_empty_level_on_the_mesh_from_the_vacuum_eV": [-5.34, -4.77]}}, "free_atom's_unpaired_electrons": {"r²SCAN+rVV10": 3.0, "PBEsol": 3.0, "rev-vdW-DF2": 3.0, "HSE06+D3(BJ)": 3.0}, "clean_slab_in_r²SCAN+rVV10": {"band_edges_from_the_vacuum_on_a_2x2_mesh_through_Gamma_eV": [-7.53, -5.3]}, "other_runs": "Those of the lone adatom, the clean slab and the other references are in this pair's record of two atoms, and each smaller cluster's in its own.", "run_times": ["relaxations with a learned potential, and not DFT, 5 runs (130 atoms): 1 to 29 s each on one shared H100.", "search for a cluster's structures on the learned potential PET-MAD-S v1.6.0 (130 atoms): 926 s on 8 vCPUs (AMD EPYC).", "search for a cluster's structures on the learned potential PET-OMat-S v1.0.0 (130 atoms): 489 s on 8 vCPUs (Intel Xeon).", "r²SCAN+rVV10 points of a first look at a cluster, in the DFT code, 6 runs (130 atoms): 12 to 19 s each on one H100.", "r²SCAN+rVV10 points of a first look at a cluster (first steps chosen on PET-MAD-S v1.6.0, corrected to them), in the DFT code, 6 runs (130 atoms): 21 to 39 s each on one H100.", "r²SCAN+rVV10 points of a first look at a cluster (first steps chosen on PET-OMat-S v1.0.0, corrected to them), in the DFT code, 5 runs (130 atoms): 20 to 27 s each on one H100.", "r²SCAN+rVV10 points that relax a cluster, in the DFT code, 3 runs (130 atoms): 10 to 23 s each on one H100.", "r²SCAN+rVV10 points that relax a cluster (first steps chosen on PET-MAD-S v1.6.0, corrected to them), in the DFT code, 2 runs (130 atoms): 20 to 40 s each on one H100.", "r²SCAN+rVV10 points that relax a cluster (first steps chosen on PET-OMat-S v1.0.0, corrected to them), in the DFT code, 3 runs (130 atoms): 19 to 32 s each on one H100.", "r²SCAN+rVV10 points that relax a cluster, with the search for lower states (first steps chosen on PET-MAD-S v1.6.0, corrected to them), in the DFT code (130 atoms): 58 s on one H100.", "r²SCAN+rVV10 points that relax a cluster, with the search for lower states (first steps chosen on PET-OMat-S v1.0.0, corrected to them), in the DFT code (130 atoms): 43 s on one H100.", "PBEsol points that relax a cluster, with the search for lower states (first steps chosen on PET-MAD-S v1.6.0, corrected to them), in the DFT code (130 atoms): 54 s on one H100.", "rev-vdW-DF2 points that relax a cluster, with the search for lower states (first steps chosen on PET-MAD-S v1.6.0, corrected to them), in the DFT code (130 atoms): 54 s on one H100.", "HSE06+D3(BJ) single point of a cluster on its slab, with the search for lower states, in the DFT code, 2 runs (130 atoms): 73 to 88 s each on one H100.", "r²SCAN+rVV10 single points of a cluster lifted off its slab, with the search for lower states, in the DFT code, 2 runs (4 atoms): 13 to 17 s each on one H100.", "PBEsol points that relax a cluster, with the search for lower states (first steps chosen on PET-OMat-S v1.0.0, corrected to them), in the DFT code (130 atoms): 30 s on one H100.", "rev-vdW-DF2 points that relax a cluster, with the search for lower states (first steps chosen on PET-OMat-S v1.0.0, corrected to them), in the DFT code (130 atoms): 33 s on one H100."]}